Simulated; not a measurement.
{"material": "P6₃/mmc LiNbO₂(0001) on R-3 CaSnO₃(0001)", "family": "junctions of semiconductors and insulators", "design": {"substrate": "CaSnO3 R-3", "film": "LiNbO2", "fit": 1}, "method": "One abrupt interface between two stoichiometric slabs in vacuum, at 0 K, with the film strained to the substrate. Each crystal was relaxed beforehand in r²SCAN+rVV10 in VASP. The learned potential PET-MAD ranked its faces and endings, and with D3 chose the arrangement, and but for a ferromagnet set the film's thinning and inner displacements and each slab's far face, which DFT holds as they are. r²SCAN+rVV10 in our DFT code (PAW, 480 eV, dipole correction) relaxed up to 6 Å on each side of the interface, and the same atoms of each slab alone, for up to three pairs of endings. The values are those of the pair with the highest work of separation less what its two cuts cost in the potential. Band edges are those of the unstrained bulk crystals in HSE06, plus any spin–orbit shift from r²SCAN in VASP, lined up by the atoms' potentials in each slab's middle, and followed to the interface along any field there.", "check_against_measurements": {"summary": "The valence offsets were compared with published measurements on 103 pairs, whatever face was measured, and the conduction offsets on 40, many of them derived from measured gaps. They were 0.91 and 0.93 eV off (root mean square). Half of the valence offsets were within 0.38 eV, but 19 missed by over 1 eV, and the worst by 3.9 eV. Sorted afterwards, those with a face that is said to be made neutral by a partly filled plane, or with a warning of a field, did no better than predicting no change, and those with a gap of over 6 eV were about 1.2 eV off. The work and the dipole are unchecked. About a fifth of the library was added after this comparison: most of its magnets, ordered alloys and semimetals, every crystal of over 24 atoms, and those with Pr, Nd or a noble gas.", "properties": {"valence offset": {"bar": "missed, with a mean error in a change of 0.92 eV, against a bar of 0.35 and 1.76 for predicting no change", "least_change_taken_as_resolved": "0.95 eV"}, "conduction offset": {"bar": "missed, with a mean error in a change of 0.70 eV, against a bar of 0.35 and 1.42 for predicting no change", "least_change_taken_as_resolved": "0.95 eV"}}}, "warnings": ["Nothing tests whether the two crystals would react, or whether this interface could be grown. Other faces, endings or oxygen contents can give very different values."], "caution": "Some of these results are doubtful; see the notes after them.", "substrate": {"formula": "CaSnO3", "space_group": "R-3", "lattice_lengths_A": [5.504, 5.504, 15.254], "face": "(0001)", "cells_in_the_ending": 1, "outer_planes_before_relaxing": "Ca, O₃ at 0.9 Å, Sn at 1.9 Å, Sn at 2.3 Å", "hse06_gap_eV": 4.8, "spin_orbit_coupling_included": true, "bare_ionisation_energy_eV": 5.34, "bare_electron_affinity_eV": 0.54}, "film": {"formula": "LiNbO2", "space_group": "P6_3/mmc", "lattice_lengths_A": [2.896, 2.896, 10.366], "face": "(0001)", "cells_in_the_ending": 2, "outer_planes_before_relaxing": "Li, O₂ at 1.3 Å, Nb₂ at 2.6 Å", "hse06_gap_eV": 2.36, "spin_orbit_coupling_included": true, "bare_ionisation_energy_eV": 1.14, "bare_electron_affinity_eV": -1.22}, "fit": "4 cells of LiNbO₂(0001) on 1 of CaSnO₃(0001), with [1-210] along [1-210], in 26.2 Å² and 104 atoms; the film is strained by −5.0% and −5.0% in the plane and +2.0% along its normal", "values": {"valence_offset_eV": 4.91, "conduction_offset_eV": 2.47, "work_of_separation_J_per_m2": 2.1, "shortest_distance_across_A": 2.03, "interface_dipole_eV": 0.71, "alignment": "a broken gap (type III), with the lower conduction edge in CaSnO₃ and the higher valence edge in LiNbO₂"}, "standard_errors": {"valence_offset_eV": 0.2, "conduction_offset_eV": 0.2}, "definitions": {"valence_offset_eV": "The film's valence edge less the substrate's.", "conduction_offset_eV": "The film's conduction edge less the substrate's.", "work_of_separation_J_per_m2": "The energy to part the interface into two relaxed slabs, with the film still strained.", "shortest_distance_across_A": "The shortest distance between an atom of the substrate and one of the film.", "interface_dipole_eV": "How far joining raises the film's levels against the substrate's, from where a common vacuum level puts them.", "standard_errors": "Rough allowances for tied endings, a field in a slab or charge in r²SCAN's bands. They aren't statistical, and leave out the method's own error."}, "search": ["the learned potential PET-MAD, with D3's dispersion, relaxed 32 placings, and has a work of separation of 2.46 J/m² for this one", "CaSnO₃ ends, before relaxing and in one cell of its face, in Ca, O₃ at 0.9 Å, Sn at 1.9 Å, Sn at 2.3 Å", "LiNbO₂(0001) is made neutral by a partly filled outer plane, and ends, before relaxing and in 2 cells of its face, in Li, O₂ at 1.3 Å, Nb₂ at 2.6 Å"], "other_endings": [], "bonding": "shortest distance across 2.03 Å (Li–O, the film's atom first); contacts within 1.17 times their covalent radii and 0.7 Å of both atoms' shortest: Li–O 11.4 per nm² at 2.03–2.04 Å, O–Ca 11.4 per nm² at 2.37–2.38 Å, Li–Sn 7.6 per nm² at 2.55–2.87 Å", "structure": {"cell_A": [[5.504, 0.0, 0.0], [-2.752, 4.766, 0.0], [0.0, 0.0, 53.76]], "symbols": "Ca O O O Sn Sn O O O Ca Ca O O O Sn Sn O O O Ca Ca O O O Sn Sn O O O Ca Ca O O O Sn Sn O O O Ca Li O O Nb Nb O O Li Li O O Nb Nb O O Li Li O O Nb Nb O O Li Li O O Nb Nb O O Li Li O O Nb Nb O O Li Li O O Nb Nb O O Li Li O O Nb Nb O O Li Li O O Nb Nb O O Li", "substrate_atoms": 40, "positions_from_the_learned_potential_A": [[-2.75, 4.77, 6.59], [1.07, 1.77, 7.26], [3.43, 0.04, 7.26], [3.75, 2.96, 7.26], [0.0, 3.18, 8.28], [2.75, 1.59, 8.49], [1.66, 3.0, 9.57], [-0.67, 4.7, 9.57], [-0.98, 1.83, 9.56], [-2.75, 4.76, 10.51], [-0.0, 3.18, 11.39], [3.88, 0.17, 12.33], [3.42, 3.27, 12.33], [0.96, 1.32, 12.33], [2.75, 1.59, 13.3], [0.0, 0.0, 13.68], [4.38, 1.42, 14.66], [2.09, 3.08, 14.66], [1.79, 0.26, 14.66], [-0.0, 3.18, 15.59], [2.75, 1.59, 16.48], [-1.63, 3.35, 17.41], [0.67, 1.68, 17.41], [0.96, 4.5, 17.41], [2.75, 4.77, 18.39], [0.0, 3.18, 18.77], [-1.12, 4.6, 19.74], [-0.67, 1.5, 19.74], [1.79, 3.44, 19.74], [2.75, 1.59, 20.6], [0.0, 0.0, 21.53], [1.11, 1.76, 22.52], [3.43, 0.08, 22.51], [3.73, 2.93, 22.51], [0.0, 3.18, 23.5], [2.76, 1.59, 23.78], [1.64, 2.94, 24.9], [-0.6, 4.72, 24.9], [-1.02, 1.89, 24.9], [0.01, 0.0, 25.86], [1.37, 4.0, 47.17], [1.39, 2.4, 46.29], [-1.34, 2.38, 46.23], [1.41, 0.8, 44.93], [4.15, 0.8, 44.88], [1.41, 2.38, 43.55], [-1.36, 2.39, 43.53], [1.41, 3.98, 42.28], [2.78, 1.6, 42.28], [1.4, 0.8, 41.0], [4.16, 0.8, 41.0], [1.41, 2.39, 39.64], [-1.35, 2.39, 39.64], [1.41, 0.8, 38.27], [4.16, 0.8, 38.27], [1.4, 3.98, 36.99], [2.78, 1.59, 36.99], [1.4, 2.39, 35.71], [-1.35, 2.39, 35.71], [1.4, 0.8, 34.35], [4.16, 0.8, 34.35], [1.4, 2.39, 32.99], [-1.35, 2.39, 32.99], [1.4, 3.98, 31.71], [2.78, 1.59, 31.71], [1.4, 0.8, 30.45], [4.15, 0.8, 30.45], [1.4, 2.39, 29.09], [-1.35, 2.39, 29.09], [1.39, 0.8, 27.73], [4.15, 0.79, 27.73], [2.79, 1.6, 26.58], [-0.0, 1.61, 47.17], [0.02, 0.01, 46.29], [0.04, 4.77, 46.23], [2.79, 3.18, 44.93], [0.02, 3.19, 44.88], [-2.71, 4.77, 43.55], [2.77, 0.01, 43.53], [0.03, 1.6, 42.28], [-1.35, 3.98, 42.28], [2.78, 3.18, 41.0], [0.03, 3.18, 41.0], [0.03, 0.01, 39.64], [2.78, 0.01, 39.64], [2.78, 3.18, 38.27], [0.03, 3.18, 38.27], [0.03, 1.59, 36.99], [-1.35, 3.98, 36.99], [0.03, 0.0, 35.71], [2.78, 0.0, 35.71], [2.78, 3.18, 34.35], [0.03, 3.18, 34.35], [0.03, 0.0, 32.99], [2.78, 0.0, 32.99], [0.03, 1.59, 31.7], [-1.35, 3.98, 31.71], [2.78, 3.18, 30.45], [0.02, 3.18, 30.45], [0.02, 0.0, 29.08], [2.77, 0.0, 29.09], [2.78, 3.18, 27.73], [0.02, 3.18, 27.81], [0.02, 3.18, 26.05]], "relaxed_positions_A": [[-2.75, 4.77, 6.59], [1.07, 1.77, 7.26], [3.43, 0.04, 7.26], [3.75, 2.96, 7.26], [0.0, 3.18, 8.28], [2.75, 1.59, 8.49], [1.66, 3.0, 9.57], [-0.67, 4.7, 9.57], [-0.98, 1.83, 9.56], [-2.75, 4.76, 10.51], [0.0, 3.18, 11.39], [3.88, 0.17, 12.33], [3.42, 3.27, 12.33], [0.96, 1.32, 12.33], [2.75, 1.59, 13.3], [0.0, 0.0, 13.68], [4.38, 1.42, 14.66], [2.09, 3.08, 14.66], [1.79, 0.26, 14.66], [0.0, 3.18, 15.59], [2.75, 1.59, 16.48], [-1.63, 3.35, 17.41], [0.67, 1.68, 17.41], [0.96, 4.5, 17.41], [2.75, 4.77, 18.39], [0.0, 3.18, 18.77], [-1.12, 4.6, 19.74], [-0.67, 1.5, 19.74], [1.79, 3.44, 19.74], [2.75, 1.59, 20.64], [0.0, 0.0, 21.56], [1.12, 1.78, 22.48], [3.41, 0.08, 22.48], [3.73, 2.91, 22.48], [0.0, 3.18, 23.48], [2.76, 1.59, 23.79], [1.64, 2.97, 24.85], [-0.63, 4.7, 24.85], [-1.0, 1.87, 24.85], [0.01, 0.0, 25.95], [1.37, 4.0, 47.21], [1.39, 2.4, 46.32], [-1.34, 2.38, 46.27], [1.41, 0.8, 44.96], [4.15, 0.8, 44.92], [1.41, 2.38, 43.59], [-1.36, 2.4, 43.56], [1.41, 3.98, 42.31], [2.77, 1.6, 42.32], [1.4, 0.8, 41.04], [4.15, 0.8, 41.04], [1.4, 2.39, 39.67], [-1.35, 2.39, 39.67], [1.4, 0.8, 38.31], [4.15, 0.8, 38.31], [1.4, 3.98, 37.03], [2.78, 1.59, 37.03], [1.4, 2.39, 35.75], [-1.35, 2.39, 35.75], [1.4, 0.8, 34.39], [4.15, 0.8, 34.39], [1.4, 2.39, 33.02], [-1.35, 2.39, 33.02], [1.4, 3.98, 31.74], [2.77, 1.59, 31.74], [1.4, 0.8, 30.47], [4.15, 0.8, 30.47], [1.4, 2.39, 29.1], [-1.35, 2.39, 29.1], [1.39, 0.8, 27.72], [4.15, 0.79, 27.72], [2.77, 1.59, 26.65], [-0.01, 1.61, 47.21], [0.01, 0.01, 46.32], [0.03, 4.77, 46.27], [2.78, 3.18, 44.96], [0.02, 3.19, 44.92], [-2.72, 4.77, 43.59], [2.77, 0.01, 43.56], [0.03, 1.6, 42.31], [-1.35, 3.98, 42.32], [2.78, 3.18, 41.04], [0.02, 3.18, 41.04], [0.03, 0.01, 39.67], [2.78, 0.01, 39.67], [2.78, 3.18, 38.31], [0.03, 3.18, 38.31], [0.03, 1.59, 37.03], [-1.35, 3.98, 37.03], [0.03, 0.01, 35.75], [2.78, 0.01, 35.75], [2.78, 3.18, 34.39], [0.02, 3.18, 34.39], [0.02, 0.01, 33.02], [2.78, 0.01, 33.02], [0.02, 1.59, 31.74], [-1.35, 3.98, 31.74], [2.77, 3.18, 30.47], [0.02, 3.18, 30.47], [0.02, 0.0, 29.1], [2.77, 0.0, 29.1], [2.78, 3.19, 27.72], [0.02, 3.18, 27.8], [0.01, 3.18, 26.04]], "largest_force_eV_per_A": 0.021}, "notes_on_the_results": {"known_limit": "The crystals have begun to react or mix, which the values include, where atoms have lost at least half of their shortest bonds to their own crystal and are bonded to the other: 1 Li of LiNbO₂ (from O to O). Our DFT code often warns that a k-mesh, which is shifted off Γ, lacks the crystal's symmetry. For 107 bulk crystals with that warning, the HSE06 gaps were within 0.1 eV of VASP's. Its effect on the slabs is untested.", "warnings": ["The slab of CaSnO₃ carries a field, by which its levels are put 0.38 eV lower at the interface than in its middle. The values are less sure for that.", "In the slab of LiNbO₂, the elements' potentials have shifted from the bulk's by amounts that differ by 0.45 eV, and their mean places its edges.", "Alone, the slab of LiNbO₂ has states deep in its gap, as a face that isn't fully reconstructed does. Its bare levels, the dipole and the work may therefore be far from a real surface's.", "In r²SCAN's narrower gaps the two crystals' bands overlap, so charge that passes between them may make the offsets too small.", "The interface has rearranged, moving an atom of Li in LiNbO₂ by 1.6 Å. The work includes that, and another search could end elsewhere."]}, "run_times": ["structure search with the learned potential PET-MAD and D3 (104 atoms): 173 s on 16 vCPUs (AMD EPYC).", "r²SCAN+rVV10 potentials and edges of a bulk crystal in our DFT code, 2 runs (8 to 10 atoms): 6 to 8 s each on 16 vCPUs (AMD EPYC).", "HSE06 band edges of a bulk crystal in our DFT code, 2 runs (8 to 10 atoms): 5 to 25 s each on 16 vCPUs (AMD EPYC, Intel Xeon).", "r²SCAN+rVV10 relaxation of a slab in our DFT code, 2 runs (64 to 104 atoms): 164 to 890 s each on 16 vCPUs (AMD EPYC).", "r²SCAN+rVV10 single point of a slab in our DFT code, 2 runs (64 to 104 atoms): 86 to 681 s each on 16 vCPUs (AMD EPYC).", "r²SCAN+rVV10 relaxation of a slab in our DFT code (40 atoms): 31 s on 16 vCPUs (AMD EPYC).", "r²SCAN+rVV10 single point of a slab in our DFT code (40 atoms): 78 s on 16 vCPUs (Intel Xeon)."]}